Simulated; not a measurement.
{"series": "The wires of WSi2 (C11b) along [001]", "what_changes": "the diameter, and with it the cross-section's shape and any surplus element", "about": "These values are gathered from the members' own records, and the series may have further members that aren't given here. A pair of members is compared in the methods that have both. The methods disagree on it if two put it in opposite orders, each by more than any stated margin, and it's otherwise too close to tell if one is within that margin. Signs are counted likewise. A percentage is null where the mean size is within the margin. Agreement between methods doesn't show that they're right.", "quantities": [{"quantity": "the ballistic conductance per area along [001], in 1/(fΩ m²)"}, {"quantity": "the excess energy over the bulk and any surplus element, for the nominal surface, in J/m²", "methods_and_checks": [{"for": ["0.44 nm, of W3Si6", "1.28 nm, of W25Si50"], "about": "Plane-wave DFT in VASP, for perfect, free-standing cuts through the crystal, relaxed in r²SCAN in their shortest repeat, and scaled to each other method's lattice. Sizes are nominal. The ballistic conductance counts the open channels at 300 K, and isn't a resistivity. It hasn't been checked against measurements."}, {"for": ["0.63 nm, of W6Si12", "0.77 nm, of W9Si18", "1.03 nm, of W16Si32"], "about": "Plane-wave DFT in VASP, for perfect, free-standing cuts through the crystal, relaxed in r²SCAN in their shortest repeat, and scaled to each other method's lattice. PBEsol+SOC has spin–orbit coupling. Sizes are nominal. The ballistic conductance counts the open channels at 300 K, and isn't a resistivity. It hasn't been checked against measurements."}], "members": [{"member": "0.44 nm, of W3Si6", "note": "An atom moved by 1.1 Å from the ideal cut, so this has partly rebuilt itself, and may no longer have the named faces or the crystal's packing. It has moments in r²SCAN, unlike the bulk in these runs. r²SCAN tends to overestimate a metal's moments, so they may be too large or spurious. In r²SCAN two starts ended in different states of the spins, and this is the lowest that we found.", "r²SCAN": 2.4, "PBEsol": 2.6, "RPBE": 2.06}, {"member": "0.63 nm, of W6Si12", "r²SCAN": 2.46, "PBEsol": 2.63, "RPBE": 2.12}, {"member": "0.77 nm, of W9Si18", "note": "It has moments in r²SCAN, unlike the bulk in these runs. r²SCAN tends to overestimate a metal's moments, so they may be too large or spurious. The methods differ by over half on the largest moment, which is part of their spread. In r²SCAN two starts ended in different states of the spins, and this is the lowest that we found.", "r²SCAN": 2.45, "PBEsol": 2.61, "RPBE": 2.11}, {"member": "1.03 nm, of W16Si32", "r²SCAN": 2.5, "PBEsol": 2.66, "RPBE": 2.17}, {"member": "1.28 nm, of W25Si50", "r²SCAN": 2.55, "PBEsol": 2.71, "RPBE": 2.22}], "agreement": {"margin": 0.03, "all methods": {"on_each_member's_sign": {"agree": 5, "disagree": 0}, "on_each_pair's_order": {"agree": 6, "disagree": 0, "too_close_to_tell": 4}}, "PBEsol against r²SCAN": {"on_each_member's_sign": {"agree": 5, "disagree": 0}, "on_each_pair's_order": {"agree": 6, "disagree": 0, "too_close_to_tell": 4}, "mean_difference": 0.17, "mean_absolute_difference_as_percent_of_the_mean_size": 6.9, "mean_absolute_difference_in_changes_between_members_as_percent_of_their_mean_size": 25.7}, "RPBE against r²SCAN": {"on_each_member's_sign": {"agree": 5, "disagree": 0}, "on_each_pair's_order": {"agree": 9, "disagree": 0, "too_close_to_tell": 1}, "mean_difference": -0.336, "mean_absolute_difference_as_percent_of_the_mean_size": 13.6, "mean_absolute_difference_in_changes_between_members_as_percent_of_their_mean_size": 8.6}}}]}